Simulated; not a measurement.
{"subject": "Diffusion of N along the (11-21)[1-100] symmetric tilt boundary of Ru (hcp)", "series": ["Solutes and the host's own atoms diffusing along the (11-21)[1-100] symmetric tilt boundary of Ru (hcp), in which the moving element changes", "Diffusion of N along grain boundaries of Ru (hcp), in which the boundary changes", "Diffusion of N along the (11-21)[1-100] symmetric tilt boundary of metals, in which the host changes"], "method": "Plane-wave PAW r²SCAN, at a cutoff of 510 eV, with no spin–orbit coupling, zero-point energy, tunnelling or entropy. The periodic cell has 160 sites and one defect, 9.4 Å from its images. Its size is fixed, as are the atoms at its second boundary, 12.9 Å away. The perfect crystal's cell has 96 sites, and meshes that are about as dense. A learned potential proposed the defect's forms and the hops between them, some of several atoms at once, within about 4.5 Å of the boundary. An optimiser of ours then relaxed on r²SCAN's forces the forms that might be lowest, and the forms and saddles of the lowest routes, aiming at 0.03 eV/Å, on 5 k-points and with a Gaussian smearing of 0.25 eV. Those runs had no spin. Each relaxed hop was traced from end to end, in steps that move no atom by more than about 1 Å, so a short one may have no points but its ends and its top. No frequencies were calculated. Each energy is a single point on 29 k-points, with a search for lower electronic states, extrapolated from a smearing of 0.15 eV. There the program solves a few k-points and interpolates to the rest, and the search's trials take a coarser mesh. The other methods are such single points on r²SCAN's deciding structures, on 29 k-points, scaled to their own volume of Ru: PBEsol (480 eV, lengths × 0.9954) and RPBE (480 eV, lengths × 1.0116). Lengths, charges and moments are r²SCAN's. A route is a chain of hops that carries N on without end, at least partly along the named direction, and its migration barrier is its highest point over that defect's lowest form. Each activation energy counts from the lowest state in its own cell, so where the boundary binds the mover it can have a higher one than the crystal and still carry more. An activation energy adds the cost of forming that defect from the lowest state of N in the same cell, with the host's atoms taken from or given to the perfect crystal. N was made to travel only as an interstitial.", "known_errors": "In random cases without a gap, a second search, twice as hard and on another potential, changed the easiest direction's value by 0.03 eV on average (2% of the mean value), and by over 0.1 eV in 4 of 32, and the other direction's by 0.02 eV on average (1% of the mean value), and by over 0.1 eV in 3 of 32. In tests, mostly of metals' grain boundaries, a new search in a cell of about twice the area changed the easiest direction's value by 0.15 eV on average (8% of the mean value), and by over 0.1 eV in 7 of 12, and the other direction's by 0.13 eV on average (6% of the mean value), and by over 0.1 eV in 3 of 11. One ordered boundary or interface at 0 K isn't a real one, which is more disordered and has many routes.", "lab_check": "This sort missed its lab check, of activation energies in metals. Differences between guests in one metal were off by 0.41 eV, or 148% of their measured size. Differences between metals' self-diffusion were off by 0.50 eV, or 54% of their measured size. Most guests' measurements are of the triple product, which includes segregation, and were compared with the route's top over the guest in the perfect crystal. The median of three of our higher-energy boundaries stood for a polycrystal. Each was taken in its easiest direction, though a real polycrystal needs the harder ones too.", "clean_boundary": {"method": "r²SCAN", "crystal": "hcp", "disorientation_deg": 35.21, "energy_J_m2": 0.995, "excess_volume_A": 0.05, "work_of_separation_J_m2": 6.13, "roomiest_hole_radius_A": 1.89, "roomiest_hole_radius_in_the_bulk_A": 1.89, "repeat_in_coincidence_cells": 1, "found_by": "A search of 2,897 trials on interatomic potentials, ranked by the learned PET-MAD, varied the grains' slide, the boundary's number of atoms and its repeat, at the crystal's composition. r²SCAN relaxed the lowest candidates, and this is the lowest of those that ended soundly, or the simplest that ties with it."}, "in_the_perfect_crystal": [{"defect": "N on a site", "searched": {"PET-MAD": {"starts": 7, "forms": 3}, "r²SCAN": {"forms": 1}}, "forms": [{"form": "A", "N": {"neighbours_A": {"Ru": [1.98, 1.98, 1.98, 1.98, 2.05]}, "next_atom_beyond_those_A": 3.24, "Voronoi_volume_A3": 11.2, "from_the_nearest_Ru_site_A": 1.76, "Bader_charge_e": -1.04}, "over_the_lowest_form_eV": {"r²SCAN": 0.0}}], "lowest_form_over_the_lowest_state_of_N_here_eV": {"r²SCAN": 1.59, "PBEsol": 1.79, "RPBE": 1.47}}, {"defect": "N as an interstitial", "searched": {"PET-MAD": {"starts": 23, "forms": 2, "paths": 15}, "r²SCAN": {"forms": 2, "paths": 2, "further_tops_looked_at": 1}}, "forms": [{"form": "A", "N": {"neighbours_A": {"Ru": [2.01, 2.01, 2.01, 2.01, 2.01, 2.01]}, "next_atom_beyond_those_A": 3.35, "Voronoi_volume_A3": 8.1, "Bader_charge_e": -1.13}, "over_the_lowest_form_eV": {"r²SCAN": 0.0}}], "lowest_form_over_the_lowest_state_of_N_here_eV": {"r²SCAN": 0.0, "PBEsol": 0.0, "RPBE": 0.0}, "main_hops": [{"hop": 1, "between_forms": ["A", "A"], "atoms_that_move_A": [["N", 2.13]], "N_at_the_top": {"neighbours_A": {"Ru": [1.81, 1.82, 1.82]}, "next_atom_beyond_those_A": 2.66, "Voronoi_volume_A3": 9.3, "Bader_charge_e": -0.94}, "top_over_its_two_ends_eV": {"r²SCAN": [1.01, 1.01]}, "top_over_the_lowest_form_eV": {"r²SCAN": 1.01}}], "lowest_route_in_any_direction": {"hops_in_a_repeat": 2, "repeat_A": 4.26, "highest_hop": 1, "migration_barrier_eV": {"r²SCAN": 1.01, "PBEsol": 1.06, "RPBE": 0.88}}}], "at_the_boundary": [{"defect": "N on a site", "searched": {"PET-MAD": {"starts": 23, "forms": 10}, "r²SCAN": {"forms": 1}}, "forms": [{"form": "A", "N": {"height_A": 0.82, "neighbours_A": {"Ru": [1.93, 1.97, 2.03, 2.05]}, "next_atom_beyond_those_A": 2.76, "Voronoi_volume_A3": 11.8, "from_the_nearest_Ru_site_A": 0.96, "Bader_charge_e": -0.94}, "over_the_lowest_form_eV": {"r²SCAN": 0.0}}], "lowest_form_over_the_lowest_state_of_N_here_eV": {"r²SCAN": 0.85, "PBEsol": 0.98, "RPBE": 0.82}}, {"defect": "N as an interstitial", "searched": {"PET-MAD": {"starts": 76, "forms": 23, "paths": 516}, "r²SCAN": {"forms": 9, "paths": 8, "further_tops_looked_at": 12}}, "forms": [{"form": "A", "N": {"height_A": 0.28, "neighbours_A": {"Ru": [1.92, 1.92, 1.92, 2.02, 2.08]}, "next_atom_beyond_those_A": 2.5, "Voronoi_volume_A3": 8.6, "Bader_charge_e": -1.07}, "over_the_lowest_form_eV": {"r²SCAN": 0.0}}, {"form": "B", "N": {"height_A": 0.31, "neighbours_A": {"Ru": [1.89, 1.89, 1.9, 2.09, 2.1]}, "next_atom_beyond_those_A": 2.67, "Voronoi_volume_A3": 8.8, "Bader_charge_e": -1.05}, "over_the_lowest_form_eV": {"r²SCAN": 0.08}}, {"form": "C", "N": {"height_A": 0.54, "neighbours_A": {"Ru": [1.84, 1.87, 1.88, 1.9]}, "next_atom_beyond_those_A": 2.78, "Voronoi_volume_A3": 9.5, "Bader_charge_e": -0.99}, "over_the_lowest_form_eV": {"r²SCAN": 0.46}}], "lowest_form_over_the_lowest_state_of_N_here_eV": {"r²SCAN": 0.0, "PBEsol": 0.0, "RPBE": 0.0}, "main_hops": [{"hop": 1, "between_forms": ["B", "B"], "atoms_that_move_A": [["N", 0.79]], "N_at_the_top": {"height_A": 0.01, "neighbours_A": {"Ru": [1.88, 1.88, 1.92, 1.93]}, "next_atom_beyond_those_A": 2.5, "Voronoi_volume_A3": 8.9, "Bader_charge_e": -1.02}, "top_over_its_two_ends_eV": {"r²SCAN": [0.04, 0.04]}, "top_over_the_lowest_form_eV": {"r²SCAN": 0.12}}, {"hop": 2, "between_forms": ["C", "B"], "atoms_that_move_A": [["N", 1.24]], "N_at_the_top": {"height_A": 0.51, "neighbours_A": {"Ru": [1.86, 1.86, 1.86, 2.13, 2.26]}, "next_atom_beyond_those_A": 2.85, "Voronoi_volume_A3": 9.2, "Bader_charge_e": -1.03}, "top_over_its_two_ends_eV": {"r²SCAN": [0.15, 0.54]}, "top_over_the_lowest_form_eV": {"r²SCAN": 0.62}}, {"hop": 3, "between_forms": ["A", "B"], "atoms_that_move_A": [["N", 2.43]], "N_at_the_top": {"height_A": 0.1, "neighbours_A": {"Ru": [1.84, 1.84, 1.85]}, "next_atom_beyond_those_A": 2.32, "Voronoi_volume_A3": 9.5, "Bader_charge_e": -1.0}, "top_over_its_two_ends_eV": {"r²SCAN": [0.7, 0.62]}, "top_over_the_lowest_form_eV": {"r²SCAN": 0.7}}, {"hop": 4, "between_forms": ["A", "C"], "atoms_that_move_A": [["N", 1.58]], "N_at_the_top": {"height_A": 0.71, "neighbours_A": {"Ru": [1.82, 1.86, 1.91]}, "next_atom_beyond_those_A": 2.21, "Voronoi_volume_A3": 9.2, "Bader_charge_e": -1.03}, "top_over_its_two_ends_eV": {"r²SCAN": [0.9, 0.44]}, "top_over_the_lowest_form_eV": {"r²SCAN": 0.9}}], "lowest_route_along_[1-100]": {"hops_in_a_repeat": 4, "repeat_A": {"[1-100]": 2.34, "[11-2-6]": 4.47}, "highest_hop": 4, "migration_barrier_eV": {"r²SCAN": 0.9, "PBEsol": 0.95, "RPBE": 0.83}}, "lowest_route_along_[11-2-6]": {"hops_in_a_repeat": 4, "repeat_A": {"[1-100]": 2.34, "[11-2-6]": 4.47}, "highest_hop": 4, "migration_barrier_eV": {"r²SCAN": 0.9, "PBEsol": 0.95, "RPBE": 0.83}}}], "result": {"in the perfect crystal": {"carried_in_r²SCAN_by": "N as an interstitial", "activation_energy_eV": {"r²SCAN": 1.01, "PBEsol": 1.06, "RPBE": 0.88}}, "along [1-100]": {"carried_in_r²SCAN_by": "N as an interstitial", "activation_energy_eV": {"r²SCAN": 0.9, "PBEsol": 0.95, "RPBE": 0.83}}, "along [11-2-6]": {"carried_in_r²SCAN_by": "N as an interstitial", "activation_energy_eV": {"r²SCAN": 0.9, "PBEsol": 0.95, "RPBE": 0.83}}, "segregation_energy_eV_negative_if_bound": {"r²SCAN": -0.54, "PBEsol": -0.53, "RPBE": -0.52}, "easiest_top_over_the_lowest_state_in_the_perfect_crystal_eV": {"r²SCAN": 0.36, "PBEsol": 0.42, "RPBE": 0.31}, "easiest_direction_less_the_perfect_crystal_eV": {"r²SCAN": -0.1, "PBEsol": -0.11, "RPBE": -0.05}, "agreement": "In r²SCAN and PBEsol the activation energy is lower along the boundary. In RPBE the difference is within 0.05 eV of zero. They span 0.06 eV, or 55% of the largest.", "with_the_segregation_energy_counted": {"about": "That difference plus the segregation energy is the change in the activation energy of the flux of N, while it's dilute and in equilibrium with the perfect crystal. A strongly bound one soon fills its sites, and then gains less.", "easiest_direction_less_the_perfect_crystal_eV": {"r²SCAN": -0.65, "PBEsol": -0.65, "RPBE": -0.57}, "agreement": "The methods agree on the sign. In r²SCAN, PBEsol and RPBE that flux has a lower activation energy along the boundary. They span 0.08 eV, or 12% of the largest."}, "log10_rates": {"about": "The common logarithm of (kT/h) exp(−E/kT), per second, with that activation energy as E. The prefactor is assumed, and entropies and correlation are left out, so it may be off by a few powers of ten.", "at_100_C": {"easiest direction": {"r²SCAN": 0.7, "PBEsol": 0.1, "RPBE": 1.7, "spread": 1.6}, "perfect crystal": {"r²SCAN": -0.8, "PBEsol": -1.4, "RPBE": 1.0, "spread": 2.4}}, "at_400_C": {"easiest direction": {"r²SCAN": 6.4, "PBEsol": 6.0, "RPBE": 6.9, "spread": 0.9}, "perfect crystal": {"r²SCAN": 5.6, "PBEsol": 5.2, "RPBE": 6.6, "spread": 1.4}}}}, "structures": {"of": "N as an interstitial, at the boundary, relaxed in r²SCAN", "cell_A": [[9.3673, 0.0, 0.0], [-4.6836, 8.9433, 0.0], [0.0, 0.0, 25.8807]], "boundary_at_z_A": 12.94, "symbols": "Ru Ru Ru Ru Ru Ru Ru Ru Ru Ru Ru Ru Ru Ru Ru Ru Ru Ru Ru Ru Ru Ru Ru Ru Ru Ru Ru Ru Ru Ru Ru Ru Ru Ru Ru Ru Ru Ru Ru Ru Ru Ru Ru Ru Ru Ru Ru Ru Ru Ru Ru Ru Ru Ru Ru Ru Ru Ru Ru Ru Ru Ru Ru Ru Ru Ru Ru Ru Ru Ru Ru Ru Ru Ru Ru Ru Ru Ru Ru Ru Ru Ru Ru Ru Ru Ru Ru Ru Ru Ru Ru Ru Ru Ru Ru Ru Ru Ru Ru Ru Ru Ru Ru Ru Ru Ru Ru Ru Ru Ru Ru Ru Ru Ru Ru Ru Ru Ru Ru Ru Ru Ru Ru Ru Ru Ru Ru Ru Ru Ru Ru Ru Ru Ru Ru Ru Ru Ru Ru Ru Ru Ru Ru Ru Ru Ru Ru Ru Ru Ru Ru Ru Ru Ru Ru Ru Ru Ru Ru Ru N", "lowest_form_A": [[2.34, 2.52, 0.0], [1.03, 0.38, 0.72], [0.16, 2.82, 1.34], [3.35, 0.81, 1.94], [1.33, 0.81, 23.94], [-0.16, 2.82, 24.54], [3.65, 0.38, 25.16], [0.0, 6.99, 0.0], [-1.31, 4.85, 0.72], [-2.18, 7.29, 1.34], [1.01, 5.28, 1.94], [-1.01, 5.28, 23.94], [-2.5, 7.29, 24.54], [1.31, 4.85, 25.16], [7.02, 2.52, 0.0], [5.72, 0.38, 0.72], [4.84, 2.82, 1.34], [8.03, 0.81, 1.94], [6.02, 0.81, 23.94], [4.53, 2.82, 24.54], [8.33, 0.38, 25.16], [4.68, 6.99, 0.0], [3.38, 4.85, 0.72], [2.5, 7.29, 1.34], [5.69, 5.28, 1.94], [3.68, 5.28, 23.94], [2.18, 7.29, 24.54], [5.99, 4.85, 25.16], [2.5, 3.22, 2.6], [0.98, 1.2, 3.24], [0.19, 3.65, 3.88], [3.32, 1.62, 4.53], [2.53, 4.06, 5.18], [0.98, 2.03, 5.82], [2.53, -0.01, 6.46], [3.32, 2.43, 7.09], [0.2, 0.4, 7.74], [0.99, 2.83, 8.38], [2.55, 0.81, 9.04], [-1.35, 3.26, 9.68], [0.19, 1.23, 10.32], [1.0, 3.65, 10.96], [2.49, 1.56, 11.62], [-1.32, 4.07, 12.21], [-0.02, 1.95, 12.93], [1.24, 4.15, 13.66], [2.04, 1.58, 14.41], [-1.01, 3.68, 14.9], [-0.19, 1.24, 15.58], [1.34, 3.3, 16.23], [2.13, 0.82, 16.86], [-0.99, 2.86, 17.5], [-0.2, 0.41, 18.15], [1.36, 2.45, 18.79], [2.15, 0.0, 19.44], [-0.98, 2.04, 20.06], [2.15, 4.07, 20.7], [1.37, 1.63, 21.35], [-0.19, 3.66, 22.0], [3.71, 1.2, 22.64], [2.18, 3.23, 23.28], [0.16, 7.7, 2.6], [-1.37, 5.67, 3.24], [-2.15, 8.12, 3.88], [0.97, 6.09, 4.53], [0.19, 8.53, 5.18], [-1.36, 6.5, 5.82], [0.19, 4.46, 6.46], [0.98, 6.9, 7.09], [-2.15, 4.87, 7.74], [-1.36, 7.31, 8.39], [0.2, 5.28, 9.04], [-3.69, 7.72, 9.68], [-2.17, 5.7, 10.32], [-1.32, 8.12, 10.98], [0.17, 6.08, 11.6], [-3.67, 8.53, 12.22], [-2.33, 6.43, 12.94], [-1.02, 8.58, 13.66], [-0.16, 6.15, 14.29], [-3.36, 8.12, 14.91], [-2.5, 5.72, 15.57], [-0.99, 7.76, 16.2], [-0.2, 5.31, 16.84], [-3.32, 7.33, 17.5], [-2.54, 4.89, 18.14], [-0.98, 6.92, 18.79], [-0.19, 4.48, 19.42], [-3.32, 6.51, 20.06], [-0.19, 8.54, 20.7], [-0.97, 6.1, 21.35], [-2.54, 8.13, 22.0], [1.36, 5.68, 22.64], [-0.16, 7.7, 23.28], [7.18, 3.22, 2.6], [5.66, 1.2, 3.24], [4.88, 3.65, 3.88], [8.0, 1.62, 4.53], [7.22, 4.06, 5.18], [5.66, 2.02, 5.82], [7.22, -0.0, 6.46], [8.01, 2.43, 7.1], [4.88, 0.4, 7.73], [5.66, 2.84, 8.38], [7.23, 0.8, 9.04], [3.33, 3.26, 9.67], [4.87, 1.22, 10.29], [5.72, 3.66, 10.94], [7.23, 1.61, 11.56], [3.38, 4.17, 12.14], [4.9, 1.91, 12.84], [6.03, 4.12, 13.68], [6.88, 1.67, 14.32], [3.66, 3.68, 14.93], [4.52, 1.24, 15.58], [6.03, 3.29, 16.2], [6.82, 0.83, 16.84], [3.7, 2.87, 17.48], [4.48, 0.42, 18.14], [6.04, 2.45, 18.79], [6.83, 0.01, 19.42], [3.7, 2.04, 20.06], [6.83, 4.07, 20.7], [6.05, 1.63, 21.35], [4.49, 3.66, 22.0], [8.39, 1.2, 22.64], [6.87, 3.23, 23.28], [4.84, 7.7, 2.6], [3.32, 5.67, 3.24], [2.54, 8.12, 3.88], [5.66, 6.09, 4.53], [4.88, 8.53, 5.18], [3.32, 6.5, 5.82], [4.88, 4.46, 6.46], [5.66, 6.9, 7.09], [2.54, 4.87, 7.74], [3.32, 7.31, 8.38], [4.88, 5.28, 9.03], [0.98, 7.73, 9.67], [2.5, 5.71, 10.29], [3.37, 8.11, 10.98], [4.89, 6.11, 11.58], [1.07, 8.53, 12.19], [2.34, 6.43, 12.94], [3.62, 8.57, 13.65], [4.51, 6.12, 14.28], [1.32, 8.15, 14.89], [2.18, 5.73, 15.56], [3.7, 7.75, 16.2], [4.49, 5.32, 16.85], [1.36, 7.33, 17.49], [2.15, 4.89, 18.15], [3.7, 6.92, 18.79], [4.49, 4.48, 19.42], [1.36, 6.51, 20.06], [4.49, 8.54, 20.7], [3.71, 6.1, 21.35], [2.15, 8.13, 22.0], [6.05, 5.68, 22.64], [4.52, 7.7, 23.28], [3.16, 2.6, 13.22]], "top_of_the_easiest_route_A": [[2.34, 2.52, 0.0], [1.03, 0.38, 0.72], [0.16, 2.82, 1.34], [3.35, 0.81, 1.94], [1.33, 0.81, 23.94], [-0.16, 2.82, 24.54], [3.65, 0.38, 25.16], [0.0, 6.99, 0.0], [-1.31, 4.85, 0.72], [-2.18, 7.29, 1.34], [1.01, 5.28, 1.94], [-1.01, 5.28, 23.94], [-2.5, 7.29, 24.54], [1.31, 4.85, 25.16], [7.02, 2.52, 0.0], [5.72, 0.38, 0.72], [4.84, 2.82, 1.34], [8.03, 0.81, 1.94], [6.02, 0.81, 23.94], [4.53, 2.82, 24.54], [8.33, 0.38, 25.16], [4.68, 6.99, 0.0], [3.38, 4.85, 0.72], [2.5, 7.29, 1.34], [5.69, 5.28, 1.94], [3.68, 5.28, 23.94], [2.18, 7.29, 24.54], [5.99, 4.85, 25.16], [2.5, 3.21, 2.6], [0.98, 1.18, 3.24], [0.19, 3.62, 3.88], [3.32, 1.59, 4.52], [2.54, 4.02, 5.17], [0.98, 1.98, 5.82], [2.54, -0.06, 6.45], [3.33, 2.38, 7.09], [0.21, 0.34, 7.73], [0.99, 2.78, 8.37], [2.55, 0.73, 9.03], [-1.35, 3.17, 9.68], [0.21, 1.15, 10.3], [1.03, 3.56, 10.97], [2.51, 1.5, 11.6], [-1.33, 3.99, 12.24], [0.08, 1.91, 12.89], [1.19, 4.17, 13.61], [2.15, 1.76, 14.34], [-1.02, 3.74, 14.92], [-0.16, 1.31, 15.55], [1.28, 3.37, 16.23], [2.14, 0.9, 16.84], [-1.0, 2.91, 17.5], [-0.2, 0.47, 18.14], [1.35, 2.5, 18.8], [2.15, 0.06, 19.43], [-0.98, 2.08, 20.06], [2.14, 4.11, 20.7], [1.36, 1.66, 21.35], [-0.2, 3.68, 22.0], [3.71, 1.22, 22.64], [2.18, 3.24, 23.28], [0.16, 7.68, 2.6], [-1.36, 5.65, 3.24], [-2.15, 8.1, 3.88], [0.98, 6.06, 4.53], [0.19, 8.49, 5.17], [-1.36, 6.45, 5.82], [0.19, 4.42, 6.46], [0.98, 6.84, 7.08], [-2.14, 4.81, 7.74], [-1.36, 7.24, 8.38], [0.2, 5.2, 9.03], [-3.68, 7.64, 9.68], [-2.15, 5.62, 10.32], [-1.31, 8.02, 10.98], [0.17, 5.98, 11.61], [-3.66, 8.46, 12.21], [-2.32, 6.37, 12.92], [-1.11, 8.61, 13.61], [-0.19, 6.21, 14.31], [-3.36, 8.23, 14.89], [-2.51, 5.78, 15.54], [-1.01, 7.83, 16.2], [-0.23, 5.38, 16.85], [-3.31, 7.42, 17.49], [-2.54, 4.95, 18.15], [-0.98, 6.97, 18.79], [-0.2, 4.52, 19.43], [-3.32, 6.56, 20.06], [-0.2, 8.58, 20.7], [-0.98, 6.13, 21.35], [-2.54, 8.15, 22.0], [1.36, 5.69, 22.64], [-0.16, 7.71, 23.28], [7.18, 3.21, 2.6], [5.66, 1.18, 3.24], [4.88, 3.62, 3.88], [8.0, 1.59, 4.53], [7.22, 4.02, 5.18], [5.66, 1.99, 5.81], [7.22, -0.05, 6.45], [8.01, 2.38, 7.1], [4.89, 0.33, 7.71], [5.67, 2.78, 8.37], [7.24, 0.73, 9.02], [3.32, 3.18, 9.68], [4.88, 1.13, 10.26], [5.73, 3.57, 10.92], [7.23, 1.51, 11.58], [3.35, 3.97, 12.13], [4.95, 1.74, 12.7], [5.88, 4.1, 13.63], [6.9, 1.73, 14.32], [3.54, 3.86, 15.19], [4.51, 1.29, 15.57], [6.02, 3.35, 16.23], [6.82, 0.89, 16.83], [3.71, 2.92, 17.55], [4.47, 0.47, 18.13], [6.03, 2.5, 18.79], [6.83, 0.06, 19.43], [3.7, 2.08, 20.08], [6.83, 4.11, 20.7], [6.05, 1.66, 21.36], [4.49, 3.68, 22.01], [8.39, 1.22, 22.64], [6.86, 3.24, 23.28], [4.84, 7.68, 2.6], [3.32, 5.65, 3.24], [2.53, 8.1, 3.87], [5.66, 6.06, 4.53], [4.88, 8.49, 5.17], [3.32, 6.46, 5.82], [4.88, 4.42, 6.45], [5.67, 6.85, 7.09], [2.54, 4.81, 7.73], [3.33, 7.25, 8.37], [4.88, 5.22, 9.02], [0.98, 7.65, 9.65], [2.5, 5.65, 10.28], [3.38, 8.03, 10.96], [4.84, 6.01, 11.61], [1.07, 8.38, 12.18], [2.45, 6.34, 12.88], [3.59, 8.6, 13.62], [4.53, 6.22, 14.33], [1.31, 8.23, 14.87], [2.12, 5.85, 15.58], [3.69, 7.83, 16.21], [4.51, 5.42, 16.92], [1.35, 7.4, 17.5], [2.13, 4.96, 18.15], [3.69, 6.98, 18.81], [4.49, 4.53, 19.45], [1.36, 6.56, 20.06], [4.49, 8.58, 20.7], [3.71, 6.13, 21.36], [2.14, 8.15, 22.0], [6.05, 5.69, 22.64], [4.52, 7.71, 23.28], [3.97, 2.99, 13.65]]}, "run_times": ["search for forms and paths on the learned potential PET-MAD, 18 runs (96 to 161 atoms): 2 to 3,802 s each on 8 vCPUs (AMD EPYC, Intel Xeon).", "search for forms and paths on the learned potential PET-MAD (161 atoms): 2,017 s on 16 vCPUs (AMD EPYC).", "r²SCAN relaxations of forms, paths and saddles in the DFT code, 22 runs (160 to 161 atoms): 119 to 1,873 s each on 16 vCPUs (AMD EPYC).", "r²SCAN single point, with a search for lower electronic states, in the DFT code, 8 runs (160 to 161 atoms): 61 to 71 s each on one H200.", "PBEsol stresses of the perfect crystal, for its lattice, in the DFT code (2 atoms): 13 s on 16 vCPUs (AMD EPYC).", "PBEsol single point, with a search for lower electronic states, in the DFT code, 3 runs (160 to 161 atoms): 29 s each on one H200.", "RPBE stresses of the perfect crystal, for its lattice, in the DFT code (2 atoms): 13 s on 16 vCPUs (AMD EPYC).", "RPBE single point, with a search for lower electronic states, in the DFT code, 3 runs (160 to 161 atoms): 31 to 38 s each on one H200.", "r²SCAN single point, with a search for lower electronic states, in the DFT code (160 atoms): 1,056 s on 16 vCPUs (AMD EPYC).", "PBEsol single point, with a search for lower electronic states, in the DFT code (160 atoms): 582 s on 16 vCPUs (AMD EPYC).", "RPBE single point, with a search for lower electronic states, in the DFT code (160 atoms): 593 s on 16 vCPUs (AMD EPYC).", "r²SCAN relaxations of forms, paths and saddles in the DFT code, 5 runs (96 to 97 atoms): 153 to 1,008 s each on 8 vCPUs (AMD EPYC).", "r²SCAN single point, with a search for lower electronic states, in the DFT code, 4 runs (96 to 97 atoms): 584 to 807 s each on 8 vCPUs (AMD EPYC).", "PBEsol single point, with a search for lower electronic states, in the DFT code, 4 runs (96 to 97 atoms): 351 to 420 s each on 8 vCPUs (AMD EPYC).", "RPBE single point, with a search for lower electronic states, in the DFT code, 4 runs (96 to 97 atoms): 338 to 365 s each on 8 vCPUs (AMD EPYC)."]}